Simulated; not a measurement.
{"material": "amorphous Ge₃₈Ga₆S₃₃Se₂₃", "family": "chalcogenide glasses", "design": {"Ge": 38, "As": 0, "Sb": 0, "Si": 0, "Ga": 6, "chalcogens": {"S": 59, "Se": 41}}, "nominal_atomic_percent": {"Ge": 38, "Ga": 6, "S": 33.04, "Se": 22.96}, "method": "One small cell of this glass, which a learned potential quenched from the melt. r²SCAN-D3 in the DFT code relaxed the atoms without spin, in a cell whose volume the potential had set, and HSE06 was run on the result. A gap lies between a cell's highest filled and lowest empty levels at Γ. The gap without tail states leaves about four orbitals per hundred atoms out of each band. The formation energy is from the elements' crystals, with no correction. The quench is many orders of magnitude faster than any real melt's, and the glass has no hydrogen or pores, so a deposited film may be denser or lighter. This composition may crystallise or unmix when it is really melted. In tests r²SCAN-D3 lowered the potential's resting cells by 20 to 75 meV/atom, so the potential's structures are approximate.", "check_against_measurements": "None of these values has been checked against measurements.", "atoms_in_the_cell": {"Ga": 4, "Ge": 30, "S": 26, "Se": 18}, "shows_crystalline_order": false, "formation_energy_ev_per_atom": -0.259, "r2scan_gap_ev": 1.167, "r2scan_gap_without_tail_states_ev": 1.828, "hse06_gap_ev": 1.557, "hse06_gap_without_tail_states_ev": 2.269, "relaxation": {"converged": true, "steps": 39, "energy_change_ev": -4.636, "largest_force_left_ev_per_angstrom": 0.052}, "structure_from_the_learned_potential": {"cubic_cell_side_angstrom": 12.602, "positions_angstrom": {"Ga": [[2.123, 1.677, 1.485], [5.126, 11.594, 1.468], [7.506, 7.388, 3.461], [7.409, 7.538, 10.457]], "Ge": [[4.743, 5.226, 3.564], [12.146, 1.578, 11.159], [8.327, 4.039, 3.607], [5.432, 1.98, 3.932], [11.714, 10.983, 1.174], [12.177, 6.673, 7.614], [10.584, 8.056, 11.924], [9.279, 2.629, 0.117], [2.679, 11.39, 4.163], [2.538, 5.012, 8.293], [2.324, 1.48, 6.238], [4.883, 7.612, 8.252], [4.508, 5.23, 10.699], [3.137, 12.455, 11.086], [9.174, 8.37, 6.988], [1.492, 5.224, 1.824], [9.35, 2.376, 6.672], [11.097, 9.88, 7.66], [4.049, 11.635, 7.967], [6.304, 12.082, 10.81], [11.665, 0.159, 6.139], [12.094, 2.873, 8.596], [11.879, 7.735, 2.859], [1.593, 8.533, 0.189], [5.614, 11.081, 4.963], [11.821, 2.848, 2.387], [7.96, 9.615, 0.785], [9.127, 12.592, 9.577], [9.096, 5.008, 8.969], [9.77, 10.971, 3.954]], "S": [[1.946, 2.825, 8.344], [2.215, 11.682, 9.217], [0.113, 8.601, 8.566], [0.09, 4.602, 3.477], [5.959, 10.911, 8.789], [8.449, 9.506, 11.15], [7.36, 7.463, 8.123], [2.25, 5.796, 10.321], [9.007, 2.381, 8.911], [0.035, 6.676, 0.724], [9.285, 0.245, 5.917], [4.285, 1.058, 1.995], [4.799, 5.119, 8.205], [11.406, 3.169, 6.307], [4.489, 10.118, 3.099], [7.781, 3.712, 5.777], [5.124, 7.581, 10.692], [0.54, 1.192, 3.021], [9.252, 5.96, 3.076], [2.313, 3.691, 0.493], [4.465, 0.985, 6.983], [10.114, 0.519, 11.76], [10.431, 6.646, 6.211], [11.579, 3.355, 0.149], [1.354, 0.217, 12.441], [10.111, 9.036, 1.606]], "Se": [[6.295, 3.876, 2.245], [12.291, 9.87, 11.586], [1.514, 5.989, 6.429], [8.353, 5.51, 11.241], [4.308, 10.576, 12.049], [0.945, 9.661, 2.398], [3.295, 6.67, 2.359], [6.469, 7.923, 1.379], [11.841, 10.234, 5.36], [8.07, 9.322, 4.957], [11.655, 5.204, 9.494], [3.57, 10.048, 6.222], [11.493, 12.096, 8.636], [9.564, 2.105, 2.787], [5.885, 6.604, 5.035], [3.551, 3.45, 4.675], [4.78, 1.448, 10.735], [7.509, 11.812, 1.514]]}}, "structure_relaxed_by_dft": {"cubic_cell_side_angstrom": 12.602, "positions_angstrom": {"Ga": [[1.956, 1.394, 1.099], [5.172, 11.904, 1.314], [7.491, 7.194, 3.373], [7.273, 7.518, 10.478]], "Ge": [[4.726, 4.864, 3.667], [11.765, 1.876, 11.606], [8.269, 3.917, 3.803], [5.022, 1.441, 4.259], [11.538, 10.469, 1.325], [11.966, 6.89, 7.877], [10.408, 7.457, 11.827], [8.288, 1.287, 12.398], [3.2, 11.902, 4.265], [2.363, 5.069, 8.543], [2.506, 1.668, 6.562], [4.838, 7.473, 8.037], [4.455, 5.5, 10.867], [3.376, 12.553, 10.844], [9.062, 8.217, 6.872], [1.442, 4.906, 1.642], [9.173, 2.479, 6.954], [10.551, 10.027, 7.68], [4.696, 11.993, 7.798], [6.581, 0.08, 10.734], [11.689, 0.458, 5.924], [11.937, 2.653, 8.903], [0.196, 7.744, 3.157], [1.606, 8.517, 0.019], [5.979, 11.443, 4.552], [11.511, 2.804, 2.212], [8.562, 9.706, 0.788], [9.711, 12.213, 8.808], [8.788, 4.959, 8.99], [9.848, 10.508, 3.744]], "S": [[1.788, 2.873, 8.605], [2.785, 11.674, 8.892], [12.366, 8.983, 8.483], [0.08, 4.348, 3.336], [6.658, 11.552, 8.707], [8.736, 9.168, 10.941], [7.3, 7.419, 8.099], [2.09, 6.078, 10.443], [8.683, 2.519, 9.116], [0.253, 6.672, 0.89], [9.272, 0.283, 6.422], [4.127, 1.238, 1.809], [4.614, 5.004, 8.362], [11.237, 3.26, 6.68], [4.6, 10.411, 2.963], [7.584, 3.664, 5.934], [5.018, 7.834, 10.454], [0.129, 0.936, 2.351], [9.278, 5.791, 3.292], [1.849, 3.428, 0.085], [4.792, 1.474, 7.035], [10.209, 0.178, 11.798], [10.482, 6.612, 6.225], [10.729, 3.559, 0.296], [1.578, 12.446, 12.052], [10.611, 8.543, 2.56]], "Se": [[6.385, 3.821, 2.325], [12.019, 9.429, 11.674], [1.312, 6.102, 6.713], [7.754, 5.304, 11.178], [4.961, 10.941, 11.728], [1.262, 9.843, 2.187], [3.329, 6.174, 2.262], [6.773, 8.124, 1.295], [11.635, 10.42, 5.484], [7.998, 9.115, 4.933], [11.291, 5.815, 9.888], [4.32, 10.379, 6.103], [12.188, 0.169, 8.482], [9.664, 2.019, 3.465], [5.7, 6.58, 4.914], [3.142, 3.164, 4.536], [4.797, 1.786, 10.664], [7.532, 12.147, 1.512]]}}, "run_times": ["a learned potential's quench at 0.5 K/ps in LAMMPS, 4 melts to a run, 4 runs (400 to 402 atoms): 5,203 to 5,477 s each on 4 vCPUs (Intel Xeon).", "a learned potential's quench of 6 small cells in LAMMPS (78 atoms): 190 s on 4 vCPUs (Intel Xeon).", "r²SCAN-D3 relaxation, 6 runs (78 to 81 atoms): 93 to 429 s each on 16 vCPUs (AMD EPYC, Intel Xeon).", "r²SCAN-D3 single point, 6 runs (78 to 81 atoms): 9 to 33 s each on 16 vCPUs (AMD EPYC, Intel Xeon).", "HSE06 single point, 6 runs (78 to 81 atoms): 33 to 59 s each on 16 vCPUs (AMD EPYC, Intel Xeon)."]}